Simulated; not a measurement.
{"series": "Thermal ALD on C54-TiSi₂(131) from Ti(CH3)2Cp2", "what_changes": "the co-reactant", "about": "These values are gathered from the members' own records, and the series may have further members that aren't given here. A pair of members is compared in the methods that have both. The methods disagree on it if two put it in opposite orders, each by more than any stated margin, and it's otherwise too close to tell if one is within that margin. Signs are counted likewise. A percentage is null where the mean size is within the margin. Agreement between methods doesn't show that they're right.", "quantities": [{"quantity": "the lowest temperature at which the film grows, limited or not, in K", "methods_and_checks": ["Our own mean-field simulations of thermal ALD on one face of the film, every 25 °C from 50 to 650 °C, with rate constants from plane-wave DFT: rev-vdW-DF2's structures and vibrations, and each functional's single points. Doses are 10 Pa of the precursor for 2 s and 100 Pa of each co-reactant for 10 s. optB88-vdW is close kin to rev-vdW-DF2, and RPBE has no dispersion, which can give a molecule a false barrier to landing. The model has only the film's own surface and buries free carbon only where a quantity says so, so it can miss the decomposition that ends a real window. It assumes that by-products never return, so that an uphill cycle can run, that a dose of Si or B limits itself, and that just one layer of a compound film can react in a cycle, and mixes freely. It also assumes that H and a co-reactant's own species don't crowd the precursor's, though in DFT's layers they do. Many windows rest on that, so a note gives rev-vdW-DF2's value with shared crowding where it differs. Each cycle has its own list of steps, whose choice can change a carbon-bearing precursor's growth hundreds of times, and decide whether there is any. A full layer can jam, since a step's products need their whole size in it, which can give a false lack of growth. Growth can be very sensitive to those sizes: making one residue 7% smaller cut one cycle's a hundredfold, and giving fragments that differ only in H their own sizes, in place of one, moved some onsets by over 200 K, in several functionals alike. Growth counts as the film's where it's near its composition, the precursor doesn't go on depositing with its residues, and no one foreign solid stays favoured, with over one atom a nm² of its foreign elements on the face, through all the doses (in unlimited growth, the precursor's) of the last cycle, or of most of the last ones where they swing. One usually is after some dose, so a real film may be impure. Growth doesn't count as self-limited where a longer dose of the precursor, or of a co-reactant with Al or Zn, was found to raise the deposit steeply, to several layers. All four functionals put every checked deposition from a halide, a carbonyl or RuO4 too far uphill, by about half of its enthalpy's mean size, so a lack of growth, or etching, may be false even where they agree. This model missed our pass mark against published processes (70% of each outcome right, and temperatures within 50 K, better than guessing their median and 75% in order). So did an earlier version, whose cases guided its changes. It ran at its own doses, on flat faces, and is fitted to no case, but wasn't built blind to any. Growth counted, self-limited or not, at any temperature that the paper tried, unless one foreign solid stayed favoured. The figures are rev-vdW-DF2's. Its new cases are too few for a pass. Of 6 processes that grew the metal, it grew it in 3, but all of those are just old cases with one more dose. In 6 that grew an oxide or a nitride, it grew no metal, but nothing else either. For 7 precursors, its temperatures of decomposition were a mean 219 K from the published ones (42% of the absolute temperature; +162 K with its sign), or 120 K (23%; +40 K) if their carbon can become graphite, against 85 K for guessing their median. Many of the published ones are only upper bounds, and one is disputed. On the old cases, which are no test of the changes, it grew the metal in 19 of the 24 that did (RPBE in 4, and rev-vdW-DF2 in 2 if every adsorbate crowds every other), and wrongly in 3 of the 11 that didn't. It was off by 78 K (16%; +58 K) in 18 lowest reported temperatures of growth, against 47 K for guessing, and by 267 K (50%; +255 K) in 8 of decomposition, or 126 K (24%; +37 K) with graphite, against 86 K. Temperatures outside 50 to 650 °C count as those ends, and without graphite 9 of the 15 precursors didn't decompose below 650 °C. Most of the processes that grew the metal burn the ligands of Ru, Rh or Ir, and none confirms the model's growth from a chloride, or of a silicide or an aluminide. The model also missed our pass mark on published processes for Co, Cu, Ni, Pt, W and four nitrides, with no silicide or aluminide among them. They were listed beforehand, but the model was then changed after runs on closely related cycles, and a few weren't calculated. In rev-vdW-DF2 it grew the metal in 13 of 15 that did (7 if every adsorbate crowds every other, and 4 in RPBE), though two of those were only a Cu precursor's own decomposition. The count stayed at 13 until more of nitrogen's steps were added, which made it 14, but that came after these results had been seen, so the gain is no test. It grew the metal in just 2 of 12 more that had been set aside as poorer tests. It grew a conducting nitride in 2 of 10 that did, and only from 450 °C. Of 28 that gave an oxide, another nitride or nothing, it wrongly grew the conductor in 11 (4 with that crowding), and nothing in 14. With O₂ or O₃ as the only co-reactant, all 12 processes of Co, Cu, Ni and W really gave oxides, but it gave the metal in 7. It was off by a mean 122 K (23% of the absolute temperature; +89 K with its sign) in 11 lowest reported temperatures of growth, most of all on the nitrides, against 79 K for guessing their median. In 11 temperatures of decomposition, many only bounds and none on Cu or Ni, it was off by 264 K (51%; +264 K), or 135 K (26%; +84 K) with graphite, against 66 K. Those figures count as 650 °C the 2 that didn't grow below that, and the 7 that didn't decompose (1 with graphite)."], "members": [{"member": "Si2Cl6 and then H2", "note": "None up to 923 K in rev-vdW-DF2, r²SCAN+rVV10, optB88-vdW and RPBE. The precursor's carbon has no sink in the model's main runs, so any that stays shuts the face, and limits the growth by assumption. A lack of deposition by the precursor alone, or a window's upper end, is therefore no sign that it's stable. In the other limit, if its carbon can also become graphite with no barrier, which may be too easy, the precursor alone first goes on depositing at 375 °C in rev-vdW-DF2. Only bare C atoms and chains become graphite, so any other fragments can jam the face, and delay that by over 100 K. At 375 °C in rev-vdW-DF2; 375 °C in optB88-vdW the cycles don't settle, but swing, and their mean is given. Such swings need the model's uniform layer, and may not be real."}, {"member": "Si2H6", "note": "None up to 923 K in rev-vdW-DF2, r²SCAN+rVV10, optB88-vdW and RPBE. The precursor's carbon has no sink in the model's main runs, so any that stays shuts the face, and limits the growth by assumption. A lack of deposition by the precursor alone, or a window's upper end, is therefore no sign that it's stable. In the other limit, if its carbon can also become graphite with no barrier, which may be too easy, the precursor alone first goes on depositing at 375 °C in rev-vdW-DF2. Only bare C atoms and chains become graphite, so any other fragments can jam the face, and delay that by over 100 K. Near or below the simulated amounts of Si*, DFT's layers rebuild the face or react, so their saturation is unsure, and a real face may go on reacting."}, {"member": "Si3H8", "note": "None up to 923 K in rev-vdW-DF2, r²SCAN+rVV10, optB88-vdW and RPBE. The precursor's carbon has no sink in the model's main runs, so any that stays shuts the face, and limits the growth by assumption. A lack of deposition by the precursor alone, or a window's upper end, is therefore no sign that it's stable. In the other limit, if its carbon can also become graphite with no barrier, which may be too easy, the precursor alone first goes on depositing at 375 °C in rev-vdW-DF2. Only bare C atoms and chains become graphite, so any other fragments can jam the face, and delay that by over 100 K. Near or below the simulated amounts of Si*, DFT's layers rebuild the face or react, so their saturation is unsure, and a real face may go on reacting."}, {"member": "SiCl4 and then H2", "note": "None up to 923 K in rev-vdW-DF2, optB88-vdW and RPBE. The cycles already deposit from 623 K in rev-vdW-DF2 (solid C) and 648 K in r²SCAN+rVV10 (solid SiC), and only the favouring of that solid keeps this from counting. How much of it would form wasn't calculated. The precursor's carbon has no sink in the model's main runs, so any that stays shuts the face, and limits the growth by assumption. A lack of deposition by the precursor alone, or a window's upper end, is therefore no sign that it's stable. In the other limit, if its carbon can also become graphite with no barrier, which may be too easy, the precursor alone first goes on depositing at 375 °C in rev-vdW-DF2. Only bare C atoms and chains become graphite, so any other fragments can jam the face, and delay that by over 100 K. At 375 °C in rev-vdW-DF2; 375 °C in optB88-vdW the cycles don't settle, but swing, and their mean is given. Such swings need the model's uniform layer, and may not be real.", "r²SCAN+rVV10": 823.0}, {"member": "SiH2Cl2", "note": "None up to 923 K in rev-vdW-DF2, r²SCAN+rVV10, optB88-vdW and RPBE. The precursor's carbon has no sink in the model's main runs, so any that stays shuts the face, and limits the growth by assumption. A lack of deposition by the precursor alone, or a window's upper end, is therefore no sign that it's stable. In the other limit, if its carbon can also become graphite with no barrier, which may be too easy, the precursor alone first goes on depositing at 375 °C in rev-vdW-DF2. Only bare C atoms and chains become graphite, so any other fragments can jam the face, and delay that by over 100 K. Near or below the simulated amounts of Si*, DFT's layers rebuild the face or react, so their saturation is unsure, and a real face may go on reacting."}, {"member": "SiH2I2", "note": "None up to 923 K in rev-vdW-DF2, r²SCAN+rVV10, optB88-vdW and RPBE. The precursor's carbon has no sink in the model's main runs, so any that stays shuts the face, and limits the growth by assumption. A lack of deposition by the precursor alone, or a window's upper end, is therefore no sign that it's stable. In the other limit, if its carbon can also become graphite with no barrier, which may be too easy, the precursor alone first goes on depositing at 375 °C in rev-vdW-DF2. Only bare C atoms and chains become graphite, so any other fragments can jam the face, and delay that by over 100 K. Near or below the simulated amounts of Si*, DFT's layers rebuild the face or react, so their saturation is unsure, and a real face may go on reacting."}, {"member": "SiH3CH3", "note": "None up to 923 K in rev-vdW-DF2, r²SCAN+rVV10, optB88-vdW and RPBE. The precursor's carbon has no sink in the model's main runs, so any that stays shuts the face, and limits the growth by assumption. A lack of deposition by the precursor alone, or a window's upper end, is therefore no sign that it's stable. In the other limit, if its carbon can also become graphite with no barrier, which may be too easy, the precursor alone first goes on depositing at 375 °C in rev-vdW-DF2. Only bare C atoms and chains become graphite, so any other fragments can jam the face, and delay that by over 100 K. Near or below the simulated amounts of Si*, DFT's layers rebuild the face or react, so their saturation is unsure, and a real face may go on reacting."}, {"member": "SiH3Cl", "note": "None up to 923 K in rev-vdW-DF2, r²SCAN+rVV10, optB88-vdW and RPBE. The precursor's carbon has no sink in the model's main runs, so any that stays shuts the face, and limits the growth by assumption. A lack of deposition by the precursor alone, or a window's upper end, is therefore no sign that it's stable. In the other limit, if its carbon can also become graphite with no barrier, which may be too easy, the precursor alone first goes on depositing at 375 °C in rev-vdW-DF2. Only bare C atoms and chains become graphite, so any other fragments can jam the face, and delay that by over 100 K. Near or below the simulated amounts of Si*, DFT's layers rebuild the face or react, so their saturation is unsure, and a real face may go on reacting."}, {"member": "SiH3N(CH3)2", "note": "None up to 923 K in rev-vdW-DF2, r²SCAN+rVV10, optB88-vdW and RPBE. The precursor's carbon has no sink in the model's main runs, so any that stays shuts the face, and limits the growth by assumption. A lack of deposition by the precursor alone, or a window's upper end, is therefore no sign that it's stable. In the other limit, if its carbon can also become graphite with no barrier, which may be too easy, the precursor alone first goes on depositing at 375 °C in rev-vdW-DF2. Only bare C atoms and chains become graphite, so any other fragments can jam the face, and delay that by over 100 K. Near or below the simulated amounts of Si*, DFT's layers rebuild the face or react, so their saturation is unsure, and a real face may go on reacting."}, {"member": "SiH4", "note": "None up to 923 K in rev-vdW-DF2, r²SCAN+rVV10, optB88-vdW and RPBE. The precursor's carbon has no sink in the model's main runs, so any that stays shuts the face, and limits the growth by assumption. A lack of deposition by the precursor alone, or a window's upper end, is therefore no sign that it's stable. In the other limit, if its carbon can also become graphite with no barrier, which may be too easy, the precursor alone first goes on depositing at 375 °C in rev-vdW-DF2. Only bare C atoms and chains become graphite, so any other fragments can jam the face, and delay that by over 100 K. Near or below the simulated amounts of Si*, DFT's layers rebuild the face or react, so their saturation is unsure, and a real face may go on reacting."}, {"member": "SiH4 and then H2", "note": "None up to 923 K in rev-vdW-DF2 and optB88-vdW. The cycles already deposit from 623 K in rev-vdW-DF2 (solid SiC), 648 K in r²SCAN+rVV10 (solid SiC), 623 K in optB88-vdW (solid SiC) and 748 K in RPBE (solid SiC), and only the favouring of that solid keeps this from counting. How much of it would form wasn't calculated. The precursor's carbon has no sink in the model's main runs, so any that stays shuts the face, and limits the growth by assumption. A lack of deposition by the precursor alone, or a window's upper end, is therefore no sign that it's stable. In the other limit, if its carbon can also become graphite with no barrier, which may be too easy, the precursor alone first goes on depositing at 375 °C in rev-vdW-DF2. Only bare C atoms and chains become graphite, so any other fragments can jam the face, and delay that by over 100 K. At 375 °C in rev-vdW-DF2; 350 °C in optB88-vdW the cycles don't settle, but swing, and their mean is given. Such swings need the model's uniform layer, and may not be real. Near or below the simulated amounts of Si*, DFT's layers rebuild the face or react, so their saturation is unsure, and a real face may go on reacting.", "r²SCAN+rVV10": 723.0, "RPBE": 798.0}, {"member": "SiHCl3 and then H2", "note": "None up to 923 K in rev-vdW-DF2 and optB88-vdW. With shared crowding, 898 K. The cycles already deposit from 648 K in r²SCAN+rVV10 (solid SiC) and 773 K in RPBE (solid SiC), and only the favouring of that solid keeps this from counting. How much of it would form wasn't calculated. The precursor's carbon has no sink in the model's main runs, so any that stays shuts the face, and limits the growth by assumption. A lack of deposition by the precursor alone, or a window's upper end, is therefore no sign that it's stable. In the other limit, if its carbon can also become graphite with no barrier, which may be too easy, the precursor alone first goes on depositing at 375 °C in rev-vdW-DF2. Only bare C atoms and chains become graphite, so any other fragments can jam the face, and delay that by over 100 K. At 375 °C in rev-vdW-DF2; 350 to 375 °C in optB88-vdW the cycles don't settle, but swing, and their mean is given. Such swings need the model's uniform layer, and may not be real. Up to 400 °C the film is etched as TiCl4 in only some functionals (350 °C in rev-vdW-DF2; 300 to 400 °C in optB88-vdW), so that may be their error.", "r²SCAN+rVV10": 723.0, "RPBE": 798.0}], "agreement": {"margin": 25.0, "RPBE against r²SCAN+rVV10": {"on_each_member's_sign": {"agree": 2, "disagree": 0}, "on_each_pair's_order": {"agree": 0, "disagree": 0, "too_close_to_tell": 1}, "mean_difference": 75.0, "mean_absolute_difference_as_percent_of_the_mean_size": 10.4, "mean_absolute_difference_in_changes_between_members_as_percent_of_their_mean_size": null}}}, {"quantity": "the width of the film's window of self-limited growth up to 400 °C, in K (25 for each temperature in it)", "methods_and_checks": ["Our own mean-field simulations of thermal ALD on one face of the film, every 25 °C from 50 to 650 °C, with rate constants from plane-wave DFT: rev-vdW-DF2's structures and vibrations, and each functional's single points. Doses are 10 Pa of the precursor for 2 s and 100 Pa of each co-reactant for 10 s. optB88-vdW is close kin to rev-vdW-DF2, and RPBE has no dispersion, which can give a molecule a false barrier to landing. The model has only the film's own surface and buries free carbon only where a quantity says so, so it can miss the decomposition that ends a real window. It assumes that by-products never return, so that an uphill cycle can run, that a dose of Si or B limits itself, and that just one layer of a compound film can react in a cycle, and mixes freely. It also assumes that H and a co-reactant's own species don't crowd the precursor's, though in DFT's layers they do. Many windows rest on that, so a note gives rev-vdW-DF2's value with shared crowding where it differs. Each cycle has its own list of steps, whose choice can change a carbon-bearing precursor's growth hundreds of times, and decide whether there is any. A full layer can jam, since a step's products need their whole size in it, which can give a false lack of growth. Growth can be very sensitive to those sizes: making one residue 7% smaller cut one cycle's a hundredfold, and giving fragments that differ only in H their own sizes, in place of one, moved some onsets by over 200 K, in several functionals alike. Growth counts as the film's where it's near its composition, the precursor doesn't go on depositing with its residues, and no one foreign solid stays favoured, with over one atom a nm² of its foreign elements on the face, through all the doses (in unlimited growth, the precursor's) of the last cycle, or of most of the last ones where they swing. One usually is after some dose, so a real film may be impure. Growth doesn't count as self-limited where a longer dose of the precursor, or of a co-reactant with Al or Zn, was found to raise the deposit steeply, to several layers. All four functionals put every checked deposition from a halide, a carbonyl or RuO4 too far uphill, by about half of its enthalpy's mean size, so a lack of growth, or etching, may be false even where they agree. This model missed our pass mark against published processes (70% of each outcome right, and temperatures within 50 K, better than guessing their median and 75% in order). So did an earlier version, whose cases guided its changes. It ran at its own doses, on flat faces, and is fitted to no case, but wasn't built blind to any. Growth counted, self-limited or not, at any temperature that the paper tried, unless one foreign solid stayed favoured. The figures are rev-vdW-DF2's. Its new cases are too few for a pass. Of 6 processes that grew the metal, it grew it in 3, but all of those are just old cases with one more dose. In 6 that grew an oxide or a nitride, it grew no metal, but nothing else either. For 7 precursors, its temperatures of decomposition were a mean 219 K from the published ones (42% of the absolute temperature; +162 K with its sign), or 120 K (23%; +40 K) if their carbon can become graphite, against 85 K for guessing their median. Many of the published ones are only upper bounds, and one is disputed. On the old cases, which are no test of the changes, it grew the metal in 19 of the 24 that did (RPBE in 4, and rev-vdW-DF2 in 2 if every adsorbate crowds every other), and wrongly in 3 of the 11 that didn't. It was off by 78 K (16%; +58 K) in 18 lowest reported temperatures of growth, against 47 K for guessing, and by 267 K (50%; +255 K) in 8 of decomposition, or 126 K (24%; +37 K) with graphite, against 86 K. Temperatures outside 50 to 650 °C count as those ends, and without graphite 9 of the 15 precursors didn't decompose below 650 °C. Most of the processes that grew the metal burn the ligands of Ru, Rh or Ir, and none confirms the model's growth from a chloride, or of a silicide or an aluminide. The model also missed our pass mark on published processes for Co, Cu, Ni, Pt, W and four nitrides, with no silicide or aluminide among them. They were listed beforehand, but the model was then changed after runs on closely related cycles, and a few weren't calculated. In rev-vdW-DF2 it grew the metal in 13 of 15 that did (7 if every adsorbate crowds every other, and 4 in RPBE), though two of those were only a Cu precursor's own decomposition. The count stayed at 13 until more of nitrogen's steps were added, which made it 14, but that came after these results had been seen, so the gain is no test. It grew the metal in just 2 of 12 more that had been set aside as poorer tests. It grew a conducting nitride in 2 of 10 that did, and only from 450 °C. Of 28 that gave an oxide, another nitride or nothing, it wrongly grew the conductor in 11 (4 with that crowding), and nothing in 14. With O₂ or O₃ as the only co-reactant, all 12 processes of Co, Cu, Ni and W really gave oxides, but it gave the metal in 7. It was off by a mean 122 K (23% of the absolute temperature; +89 K with its sign) in 11 lowest reported temperatures of growth, most of all on the nitrides, against 79 K for guessing their median. In 11 temperatures of decomposition, many only bounds and none on Cu or Ni, it was off by 264 K (51%; +264 K), or 135 K (26%; +84 K) with graphite, against 66 K. Those figures count as 650 °C the 2 that didn't grow below that, and the 7 that didn't decompose (1 with graphite)."], "members": [{"member": "Si2Cl6 and then H2", "note": "The precursor's carbon has no sink in the model's main runs, so any that stays shuts the face, and limits the growth by assumption. A lack of deposition by the precursor alone, or a window's upper end, is therefore no sign that it's stable. In the other limit, if its carbon can also become graphite with no barrier, which may be too easy, the precursor alone first goes on depositing at 375 °C in rev-vdW-DF2. Only bare C atoms and chains become graphite, so any other fragments can jam the face, and delay that by over 100 K. At 375 °C in rev-vdW-DF2; 375 °C in optB88-vdW the cycles don't settle, but swing, and their mean is given. Such swings need the model's uniform layer, and may not be real.", "rev-vdW-DF2": 0.0, "r²SCAN+rVV10": 0.0, "optB88-vdW": 0.0, "RPBE": 0.0}, {"member": "Si2H6", "note": "The precursor's carbon has no sink in the model's main runs, so any that stays shuts the face, and limits the growth by assumption. A lack of deposition by the precursor alone, or a window's upper end, is therefore no sign that it's stable. In the other limit, if its carbon can also become graphite with no barrier, which may be too easy, the precursor alone first goes on depositing at 375 °C in rev-vdW-DF2. Only bare C atoms and chains become graphite, so any other fragments can jam the face, and delay that by over 100 K. Near or below the simulated amounts of Si*, DFT's layers rebuild the face or react, so their saturation is unsure, and a real face may go on reacting.", "rev-vdW-DF2": 0.0, "r²SCAN+rVV10": 0.0, "optB88-vdW": 0.0, "RPBE": 0.0}, {"member": "Si3H8", "note": "The precursor's carbon has no sink in the model's main runs, so any that stays shuts the face, and limits the growth by assumption. A lack of deposition by the precursor alone, or a window's upper end, is therefore no sign that it's stable. In the other limit, if its carbon can also become graphite with no barrier, which may be too easy, the precursor alone first goes on depositing at 375 °C in rev-vdW-DF2. Only bare C atoms and chains become graphite, so any other fragments can jam the face, and delay that by over 100 K. Near or below the simulated amounts of Si*, DFT's layers rebuild the face or react, so their saturation is unsure, and a real face may go on reacting.", "rev-vdW-DF2": 0.0, "r²SCAN+rVV10": 0.0, "optB88-vdW": 0.0, "RPBE": 0.0}, {"member": "SiCl4 and then H2", "note": "The precursor's carbon has no sink in the model's main runs, so any that stays shuts the face, and limits the growth by assumption. A lack of deposition by the precursor alone, or a window's upper end, is therefore no sign that it's stable. In the other limit, if its carbon can also become graphite with no barrier, which may be too easy, the precursor alone first goes on depositing at 375 °C in rev-vdW-DF2. Only bare C atoms and chains become graphite, so any other fragments can jam the face, and delay that by over 100 K. At 375 °C in rev-vdW-DF2; 375 °C in optB88-vdW the cycles don't settle, but swing, and their mean is given. Such swings need the model's uniform layer, and may not be real.", "rev-vdW-DF2": 0.0, "r²SCAN+rVV10": 0.0, "optB88-vdW": 0.0, "RPBE": 0.0}, {"member": "SiH2Cl2", "note": "The precursor's carbon has no sink in the model's main runs, so any that stays shuts the face, and limits the growth by assumption. A lack of deposition by the precursor alone, or a window's upper end, is therefore no sign that it's stable. In the other limit, if its carbon can also become graphite with no barrier, which may be too easy, the precursor alone first goes on depositing at 375 °C in rev-vdW-DF2. Only bare C atoms and chains become graphite, so any other fragments can jam the face, and delay that by over 100 K. Near or below the simulated amounts of Si*, DFT's layers rebuild the face or react, so their saturation is unsure, and a real face may go on reacting.", "rev-vdW-DF2": 0.0, "r²SCAN+rVV10": 0.0, "optB88-vdW": 0.0, "RPBE": 0.0}, {"member": "SiH2I2", "note": "The precursor's carbon has no sink in the model's main runs, so any that stays shuts the face, and limits the growth by assumption. A lack of deposition by the precursor alone, or a window's upper end, is therefore no sign that it's stable. In the other limit, if its carbon can also become graphite with no barrier, which may be too easy, the precursor alone first goes on depositing at 375 °C in rev-vdW-DF2. Only bare C atoms and chains become graphite, so any other fragments can jam the face, and delay that by over 100 K. Near or below the simulated amounts of Si*, DFT's layers rebuild the face or react, so their saturation is unsure, and a real face may go on reacting.", "rev-vdW-DF2": 0.0, "r²SCAN+rVV10": 0.0, "optB88-vdW": 0.0, "RPBE": 0.0}, {"member": "SiH3CH3", "note": "The precursor's carbon has no sink in the model's main runs, so any that stays shuts the face, and limits the growth by assumption. A lack of deposition by the precursor alone, or a window's upper end, is therefore no sign that it's stable. In the other limit, if its carbon can also become graphite with no barrier, which may be too easy, the precursor alone first goes on depositing at 375 °C in rev-vdW-DF2. Only bare C atoms and chains become graphite, so any other fragments can jam the face, and delay that by over 100 K. Near or below the simulated amounts of Si*, DFT's layers rebuild the face or react, so their saturation is unsure, and a real face may go on reacting.", "rev-vdW-DF2": 0.0, "r²SCAN+rVV10": 0.0, "optB88-vdW": 0.0, "RPBE": 0.0}, {"member": "SiH3Cl", "note": "The precursor's carbon has no sink in the model's main runs, so any that stays shuts the face, and limits the growth by assumption. A lack of deposition by the precursor alone, or a window's upper end, is therefore no sign that it's stable. In the other limit, if its carbon can also become graphite with no barrier, which may be too easy, the precursor alone first goes on depositing at 375 °C in rev-vdW-DF2. Only bare C atoms and chains become graphite, so any other fragments can jam the face, and delay that by over 100 K. Near or below the simulated amounts of Si*, DFT's layers rebuild the face or react, so their saturation is unsure, and a real face may go on reacting.", "rev-vdW-DF2": 0.0, "r²SCAN+rVV10": 0.0, "optB88-vdW": 0.0, "RPBE": 0.0}, {"member": "SiH3N(CH3)2", "note": "The precursor's carbon has no sink in the model's main runs, so any that stays shuts the face, and limits the growth by assumption. A lack of deposition by the precursor alone, or a window's upper end, is therefore no sign that it's stable. In the other limit, if its carbon can also become graphite with no barrier, which may be too easy, the precursor alone first goes on depositing at 375 °C in rev-vdW-DF2. Only bare C atoms and chains become graphite, so any other fragments can jam the face, and delay that by over 100 K. Near or below the simulated amounts of Si*, DFT's layers rebuild the face or react, so their saturation is unsure, and a real face may go on reacting.", "rev-vdW-DF2": 0.0, "r²SCAN+rVV10": 0.0, "optB88-vdW": 0.0, "RPBE": 0.0}, {"member": "SiH4", "note": "The precursor's carbon has no sink in the model's main runs, so any that stays shuts the face, and limits the growth by assumption. A lack of deposition by the precursor alone, or a window's upper end, is therefore no sign that it's stable. In the other limit, if its carbon can also become graphite with no barrier, which may be too easy, the precursor alone first goes on depositing at 375 °C in rev-vdW-DF2. Only bare C atoms and chains become graphite, so any other fragments can jam the face, and delay that by over 100 K. Near or below the simulated amounts of Si*, DFT's layers rebuild the face or react, so their saturation is unsure, and a real face may go on reacting.", "rev-vdW-DF2": 0.0, "r²SCAN+rVV10": 0.0, "optB88-vdW": 0.0, "RPBE": 0.0}, {"member": "SiH4 and then H2", "note": "The precursor's carbon has no sink in the model's main runs, so any that stays shuts the face, and limits the growth by assumption. A lack of deposition by the precursor alone, or a window's upper end, is therefore no sign that it's stable. In the other limit, if its carbon can also become graphite with no barrier, which may be too easy, the precursor alone first goes on depositing at 375 °C in rev-vdW-DF2. Only bare C atoms and chains become graphite, so any other fragments can jam the face, and delay that by over 100 K. At 375 °C in rev-vdW-DF2; 350 °C in optB88-vdW the cycles don't settle, but swing, and their mean is given. Such swings need the model's uniform layer, and may not be real. Near or below the simulated amounts of Si*, DFT's layers rebuild the face or react, so their saturation is unsure, and a real face may go on reacting.", "rev-vdW-DF2": 0.0, "r²SCAN+rVV10": 0.0, "optB88-vdW": 0.0, "RPBE": 0.0}, {"member": "SiHCl3 and then H2", "note": "The precursor's carbon has no sink in the model's main runs, so any that stays shuts the face, and limits the growth by assumption. A lack of deposition by the precursor alone, or a window's upper end, is therefore no sign that it's stable. In the other limit, if its carbon can also become graphite with no barrier, which may be too easy, the precursor alone first goes on depositing at 375 °C in rev-vdW-DF2. Only bare C atoms and chains become graphite, so any other fragments can jam the face, and delay that by over 100 K. At 375 °C in rev-vdW-DF2; 350 to 375 °C in optB88-vdW the cycles don't settle, but swing, and their mean is given. Such swings need the model's uniform layer, and may not be real. Up to 400 °C the film is etched as TiCl4 in only some functionals (350 °C in rev-vdW-DF2; 300 to 400 °C in optB88-vdW), so that may be their error.", "rev-vdW-DF2": 0.0, "r²SCAN+rVV10": 0.0, "optB88-vdW": 0.0, "RPBE": 0.0}], "agreement": {"margin": 25.0, "all methods but RPBE": {"on_each_member's_sign": {"agree": 0, "disagree": 0, "too_close_to_tell": 12}, "on_each_pair's_order": {"agree": 0, "disagree": 0, "too_close_to_tell": 66}}, "all methods": {"on_each_member's_sign": {"agree": 0, "disagree": 0, "too_close_to_tell": 12}, "on_each_pair's_order": {"agree": 0, "disagree": 0, "too_close_to_tell": 66}}, "r²SCAN+rVV10 against rev-vdW-DF2": {"on_each_member's_sign": {"agree": 0, "disagree": 0, "too_close_to_tell": 12}, "on_each_pair's_order": {"agree": 0, "disagree": 0, "too_close_to_tell": 66}, "mean_difference": 0.0, "mean_absolute_difference_as_percent_of_the_mean_size": null, "mean_absolute_difference_in_changes_between_members_as_percent_of_their_mean_size": null}, "optB88-vdW against rev-vdW-DF2": {"on_each_member's_sign": {"agree": 0, "disagree": 0, "too_close_to_tell": 12}, "on_each_pair's_order": {"agree": 0, "disagree": 0, "too_close_to_tell": 66}, "mean_difference": 0.0, "mean_absolute_difference_as_percent_of_the_mean_size": null, "mean_absolute_difference_in_changes_between_members_as_percent_of_their_mean_size": null}, "RPBE against rev-vdW-DF2": {"on_each_member's_sign": {"agree": 0, "disagree": 0, "too_close_to_tell": 12}, "on_each_pair's_order": {"agree": 0, "disagree": 0, "too_close_to_tell": 66}, "mean_difference": 0.0, "mean_absolute_difference_as_percent_of_the_mean_size": null, "mean_absolute_difference_in_changes_between_members_as_percent_of_their_mean_size": null}}}]}